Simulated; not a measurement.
{"solid": "Ti4O7", "about": "A crystal that was tested as a rival to conductors in their atomic layer deposition. It may be unstable, or no solid at these temperatures. It was relaxed from a database's structure, with no shaking. No other forms were searched, so this needn't be the lowest or the usual one.", "method": "Plane-wave PAW DFT, with no Hubbard U or spin–orbit coupling. rev-vdW-DF2 made the structures, and the other functionals are single points on those. Each energy had a search for lower electronic states, and is extrapolated to no smearing. optB88-vdW is close kin to rev-vdW-DF2, so their agreement shows little, and RPBE has no dispersion, which leaves layered and molecular crystals strained or unbound. Every functional's thermal terms come from rev-vdW-DF2's harmonic phonons (by phonopy), at a fixed volume, with no electronic, magnetic or configurational entropy. Melting, sublimation and other changes of phase are ignored.", "lab_check": "This sort of solid hasn't been checked against measurements here.", "formation_in_eV_an_atom": {"from": "solid Ti and O₂ as an ideal gas at 1 bar", "static_energy": {"rev-vdW-DF2": -3.16, "r²SCAN+rVV10": -3.327, "optB88-vdW": -3.257, "RPBE": -2.778}, "agreement_on_that": "The methods agree on the sign, and range over 0.55 eV an atom, or 18% of their mean.", "enthalpy_at_298_K": {"rev-vdW-DF2": -3.152, "r²SCAN+rVV10": -3.32, "optB88-vdW": -3.249, "RPBE": -2.77}, "free_energy_at_200_°C": {"rev-vdW-DF2": -2.866, "r²SCAN+rVV10": -3.034, "optB88-vdW": -2.963, "RPBE": -2.484}, "free_energy_at_300_°C": {"rev-vdW-DF2": -2.807, "r²SCAN+rVV10": -2.975, "optB88-vdW": -2.904, "RPBE": -2.425}, "free_energy_at_400_°C": {"rev-vdW-DF2": -2.749, "r²SCAN+rVV10": -2.916, "optB88-vdW": -2.846, "RPBE": -2.367}}, "in_rev-vdW-DF2": {"space_group": "P-1 (2)", "volume_in_Å³_an_atom": 10.55, "shortest_distances_in_Å": {"O–O": 2.606, "O–Ti": 1.869, "Ti–Ti": 2.809}, "structure": {"cell": {"a_Å": 5.589, "b_Å": 6.875, "c_Å": 7.147, "alpha": 64.146, "beta": 71.279, "gamma": 75.485}, "fractional_positions": "Ti 0.6888 0.5942 0.2601; Ti 0.3112 0.4058 0.7399; Ti 0.6825 0.5978 0.7645; Ti 0.3175 0.4022 0.2355; Ti 0.2197 0.8655 0.4136; Ti 0.7803 0.1345 0.5864; Ti 0.2151 0.8751 0.9084; Ti 0.7849 0.1249 0.0916; O 0.1120 0.9676 0.1516; O 0.8880 0.0324 0.8484; O 0.5859 0.8839 0.2690; O 0.4141 0.1161 0.7310; O 0.8575 0.8383 0.5847; O 0.1425 0.1617 0.4153; O 0.3276 0.7226 0.7007; O 0.6724 0.2774 0.2993; O 0.5255 0.6747 0.0191; O 0.4745 0.3253 0.9809; O 0.0364 0.6030 0.1266; O 0.9636 0.3970 0.8734; O 0.2929 0.5533 0.4325; O 0.7071 0.4467 0.5675"}, "phonons": {"atoms_in_the_supercell": 88, "highest_in_cm⁻¹_with_no_LO–TO_splitting": 601, "zero_point_energy_in_eV_an_atom": 0.065, "entropy_at_298_K_in_J/K_a_mole_of_formula_units": 195.1}}, "moments_in_μB": {"rev-vdW-DF2": {"largest_on_an_atom": 0.2, "net_a_formula_unit": 0.58}, "r²SCAN+rVV10": {"largest_on_an_atom": 0.49, "net_a_formula_unit": 1.97}, "optB88-vdW": {"largest_on_an_atom": 0.24, "net_a_formula_unit": 0.66}, "RPBE": {"largest_on_an_atom": 0.29, "net_a_formula_unit": 0.84}}, "doubts": ["Only collinear magnetic orders that fit this cell were searched. Without a U these functionals describe such a salt's open d shells poorly."], "run_times": ["rev-vdW-DF2 relaxation of a crystal (22 atoms): 12 s on 16 vCPUs (AMD EPYC).", "rev-vdW-DF2 single point, with a search for lower electronic states (22 atoms): 53 s on 16 vCPUs (AMD EPYC).", "r²SCAN+rVV10 single point, with a search for lower electronic states (22 atoms): 62 s on 16 vCPUs (AMD EPYC).", "optB88-vdW single point, with a search for lower electronic states (22 atoms): 41 s on 16 vCPUs (AMD EPYC).", "RPBE single point, with a search for lower electronic states (22 atoms): 35 s on 16 vCPUs (AMD EPYC).", "rev-vdW-DF2 forces for phonopy's finite displacements, in the DFT code (88 atoms): 1,297 s on 16 vCPUs (AMD EPYC)."]}